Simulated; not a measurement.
{"title": "Ordered monolayers of R–PO(OH)₂ (R = phenyl) on bare tetragonal SrTiO₃(001), TiO₂-ended", "method": "Plane-wave PAW DFT in VASP 6.6.1, at 0 K with no vibrations. rev-vdW-DF2 relaxed the structures, and r²SCAN+rVV10, optB88-vdW and BEEF-vdW are single points on those. The three vdW-DFs use VASP's recommended PAW datasets at 500 eV, and r²SCAN+rVV10 harder ones at 600 eV. The single points have real-space projectors, a dipole correction and on a metal a finer mesh of k-points than the relaxations. Smearing is Gaussian, of 0.15 eV on a metal and otherwise 0.03, and energies are extrapolated to none. At each density, rigid molecules with extended chains were packed from random starts, the learned potential PET-MAD-S with D3 relaxed and varied the best of those, and DFT relaxed the lowest few. The free molecule is the lowest of up to four conformers, with its chain extended. A second search on the potential began from the lowest arrangements of the heads and their protons that it had found with ethyl tails.", "known_errors": "This kind of calculation missed our marks against measured monolayers, each of which was compared at its measured density, or else at the one with the lowest energy per molecule. For 33 layers the change of work function was off by 0.5 to 0.6 eV (69 to 87%, by the functional), mostly too negative, which is about as poor as guessing one value. Only 8 of those were measured from a clean face, and there rev-vdW-DF2 was off by 0.4 eV (56%). The tilts of 22 were off by 23° (109%), mostly too large. The thicknesses of 13 were off by 18%, and the densities of 18 by 19%, both mostly too small. The energies are unchecked. A second, harder search of 55 random layers found a packing over 0.1 eV lower for 3 of them, by up to 0.3 eV (16%). It moved their changes of work function, which depend strongly on the packing, by about 0.14 eV (12%) on average, and by up to 1.6 eV. Finer k-points moved 16 layers' energies by at most 0.02 eV (0.3% on average). The layer is a perfect crystal with at most three molecules in its cell, on a flat face. So small a cell can space the heads unevenly, which overstates a layer's crowding. A real layer has disordered chains, domains and pinholes, and may rebuild the face, as thiolates do on Cu, Ag and Au by binding adatoms. The search started from the stated form of the head, with acidic protons free to move, so another form may be lower. No barrier to forming the layer, or to its falling apart, was calculated. The energies leave out the entropy that a gas loses on binding, and any solvent, so they don't by themselves say which density forms. ", "face": {"name": "bare tetragonal SrTiO₃(001), TiO₂-ended", "made": "The slab was cut from the bulk crystal, with 5 planes, of which the lowest 2 are held. Its back is bare and relaxed. It keeps the lattice constants of r²SCAN+rVV10, and was relaxed again in each layer's own cell.", "caveat": "This slab is the plain cut of the crystal's low-temperature form, and leaves out any reconstruction of the real face."}, "molecule": {"formula": "C₆H₇O₃P", "smiles": "OP(=O)(O)c1ccccc1", "R": "phenyl"}, "equation": "R–PO(OH)₂ → RPO₃H* + H*", "notation": "* marks what is on the face, and a negative energy is downhill from the clean face and the gas. The H* is on one of the face's anions. A tilt is from the face's normal, and the thickness runs from the clean face's highest atom to each molecule's highest, both other than H, and is averaged over the cell's molecules. The change of work function is that of the vacuum level over the face, against that under the slab. It leaves out band bending.", "layers": [{"molecules_per_nm²": 4.95, "area_per_molecule_Å²": 20.2, "molecules_in_the_cell": 3, "k_points": "3×2", "energy_of_the_equation_per_molecule_eV": {"rev-vdW-DF2": -2.65, "r²SCAN+rVV10": -2.96, "optB88-vdW": -2.96, "BEEF-vdW": -2.03}, "energy_per_area_in_rev-vdW-DF2_eV_per_nm²": -13.1, "change_of_work_function_eV": {"rev-vdW-DF2": -1.11, "r²SCAN+rVV10": -1.04, "optB88-vdW": -1.11, "BEEF-vdW": -1.05}, "tilt_of_each_tail_degrees": [7, 12, 9], "thickness_Å": 7.5, "each_molecule's_bonds_to_the_face_Å": ["O–Ti 1.96, O–Ti 2.07", "O–Ti 2.04, O–Ti 2.18", "none"], "packings_relaxed_with_the_potential": 480, "DFT's_other_packings_above_it_eV_per_molecule": [0.04, 0.19], "notes_on_the_results": {"doubts": ["Not every molecule has a bond to the face, going by distances.", "Protons moved as it relaxed. In each cell the molecules have given 2 to the face, where by the equation they give 3. The values are of the relaxed structure."]}}, {"molecules_per_nm²": 3.3, "area_per_molecule_Å²": 30.3, "molecules_in_the_cell": 1, "k_points": "3×3", "energy_of_the_equation_per_molecule_eV": {"rev-vdW-DF2": -3.33, "r²SCAN+rVV10": -3.68, "optB88-vdW": -3.6, "BEEF-vdW": -2.9}, "energy_per_area_in_rev-vdW-DF2_eV_per_nm²": -11.0, "change_of_work_function_eV": {"rev-vdW-DF2": -1.12, "r²SCAN+rVV10": -1.05, "optB88-vdW": -1.12, "BEEF-vdW": -1.05}, "tilt_of_each_tail_degrees": [26], "thickness_Å": 6.7, "each_molecule's_bonds_to_the_face_Å": ["O–Ti 2.00, O–Ti 2.00"], "packings_relaxed_with_the_potential": 233, "DFT's_other_packings_above_it_eV_per_molecule": [0.05, 0.06]}, {"molecules_per_nm²": 2.2, "area_per_molecule_Å²": 45.4, "molecules_in_the_cell": 2, "k_points": "2×2", "energy_of_the_equation_per_molecule_eV": {"rev-vdW-DF2": -3.31, "r²SCAN+rVV10": -3.65, "optB88-vdW": -3.53, "BEEF-vdW": -2.87}, "energy_per_area_in_rev-vdW-DF2_eV_per_nm²": -7.3, "change_of_work_function_eV": {"rev-vdW-DF2": -0.82, "r²SCAN+rVV10": -0.76, "optB88-vdW": -0.82, "BEEF-vdW": -0.76}, "tilt_of_each_tail_degrees": [19, 18], "thickness_Å": 6.9, "each_molecule's_bonds_to_the_face_Å": ["O–Ti 1.98, O–Ti 1.99", "O–Ti 1.98, O–Ti 2.00"], "packings_relaxed_with_the_potential": 444, "DFT's_other_packings_above_it_eV_per_molecule": [0.06, 0.1]}], "between_the_densities": {"molecules_per_nm²_with_the_lowest_energy_per_molecule": {"rev-vdW-DF2": 3.3, "r²SCAN+rVV10": 3.3, "optB88-vdW": 3.3, "BEEF-vdW": 3.3}, "one_density_is_within_0.05_eV_of_the_lowest_in_every_method": true, "energy_of_each_added_molecule_eV": {"from 2.20 to 3.30 per nm²": {"rev-vdW-DF2": -3.4, "r²SCAN+rVV10": -3.7, "optB88-vdW": -3.8, "BEEF-vdW": -2.9}, "from 3.30 to 4.95 per nm²": {"rev-vdW-DF2": -1.3, "r²SCAN+rVV10": -1.5, "optB88-vdW": -1.7, "BEEF-vdW": -0.3}}, "note": "An added molecule's energy is a small difference between two layers, which magnifies their errors several times."}, "structure_of_one_layer": {"molecules_per_nm²": 3.3, "cell_Å": [[5.502, 0.0, 0.0], [0.0, 5.502, 0.0], [0.0, 0.0, 36.0]], "atoms_Å": ["Ti 2.75 2.67 1.09 held", "Ti 5.50 5.42 1.09 held", "O 1.37 1.44 1.02 held", "O 4.13 4.18 1.00 held", "O 4.11 1.43 1.01 held", "O 1.38 4.19 1.01 held", "Sr 5.50 2.71 2.84 held", "Sr 2.74 5.46 2.84 held", "O 2.76 2.79 2.94 held", "O 5.49 0.02 2.94 held", "Ti 5.47 5.52 4.94", "Ti 2.69 2.73 4.94", "O 4.09 4.19 5.05", "O 1.45 1.31 4.78", "O 1.34 4.08 4.91", "O 4.20 1.44 4.91", "Sr 2.70 5.53 6.82", "Sr 5.47 2.77 6.82", "O 0.18 0.17 6.88", "O 2.59 2.56 6.89", "Ti 2.74 2.92 8.83", "Ti 5.32 5.50 8.83", "O 1.46 1.29 9.39", "O 4.09 4.16 8.39", "O 4.19 1.39 8.72", "O 1.35 4.06 8.72", "O 3.27 3.16 10.75", "P 4.51 3.74 11.44", "O 5.10 4.98 10.74", "O 5.62 2.63 11.64", "C 4.03 4.23 13.09", "C 2.95 3.59 13.72", "C 2.52 4.03 14.97", "C 3.17 5.11 15.59", "C 4.24 5.75 14.96", "C 4.67 5.31 13.71", "H 6.02 2.23 10.81", "H 2.43 2.77 13.21", "H 1.67 3.54 15.46", "H 2.82 5.46 16.57", "H 4.72 6.60 15.44", "H 5.48 5.83 13.19", "H 2.06 0.69 9.87"]}, "run_times": ["rev-vdW-DF2 relaxation of a molecule in VASP, with the learned potential PET-MAD-S choosing the steps, 2 runs (17 atoms): 363 to 450 s each on 32 vCPUs (AMD EPYC, Intel Xeon).", "single points of a molecule in VASP, in rev-vdW-DF2, optB88-vdW, BEEF-vdW (17 atoms): 207 s on 32 vCPUs (Intel Xeon).", "single points of a molecule in VASP, in r²SCAN+rVV10 (17 atoms): 248 s on 32 vCPUs (AMD EPYC).", "search over packings with the learned potential PET-MAD-S and D3, 20 runs (91 to 112 atoms): 592 to 2,080 s each on 32 vCPUs (AMD EPYC, Intel Xeon).", "rev-vdW-DF2 relaxation in VASP, with the learned potential PET-MAD-S choosing the steps, 11 runs (52 to 112 atoms): 430 to 2,414 s each on 32 vCPUs (AMD EPYC, Intel Xeon).", "single points in VASP, in rev-vdW-DF2, optB88-vdW, BEEF-vdW, 4 runs (52 to 112 atoms): 947 to 2,758 s each on 32 vCPUs (AMD EPYC, Intel Xeon).", "single points in VASP, in r²SCAN+rVV10, 6 runs (26 to 112 atoms): 422 to 3,145 s each on 32 vCPUs (AMD EPYC, Intel Xeon).", "single points in VASP, in rev-vdW-DF2, with spin, 2 runs (103 to 112 atoms): 619 to 1,220 s each on 32 vCPUs (AMD EPYC).", "search over packings with the learned potential PET-MAD-S and D3, 10 runs (39 to 43 atoms): 226 to 415 s each on 16 vCPUs (AMD EPYC, Intel Xeon).", "rev-vdW-DF2 relaxation in VASP, with the learned potential PET-MAD-S choosing the steps, 5 runs (26 to 43 atoms): 251 to 724 s each on 16 vCPUs (AMD EPYC, Intel Xeon).", "single points in VASP, in rev-vdW-DF2, optB88-vdW, BEEF-vdW, 2 runs (26 to 43 atoms): 479 to 629 s each on 16 vCPUs (AMD EPYC).", "single points in VASP, in rev-vdW-DF2, with spin (43 atoms): 266 s on 16 vCPUs (Intel Xeon)."]}